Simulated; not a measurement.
{"reaction": "NbH3Cp2 + HCl → NbH3CpCl + CpH", "what": "Protolysis in the gas: the Cl of HCl takes the place of Cp on Nb, and that leaves with its H.", "abbreviations": {"CpH": "cyclopentadiene, C5H6", "Cp": "cyclopentadienyl, C5H5"}, "about": "One reaction of two uncharged molecules in the gas. The first is a precursor for atomic layer or chemical vapour deposition, a fragment of one or the product of its earlier exchanges, and the other a co-reactant, etchant, by-product or radical that it may meet. Such reactions run where doses overlap, and are only analogues of those on a surface. The reaction was listed by rule, so the same pair may react faster in another way, and its molecules may never have been made. Each is taken as a monomer, though some, such as BH3 and many of Al's, dimerise. Formulas show which atoms are joined, and no multiple bonds.", "method": {"program": "PySCF 2.15.1, in Gaussian basis sets with density fitting. Elements beyond Kr have scalar-relativistic core potentials, and lighter ones no relativity.", "search": "The learned potential OrbMol-v2 searched each molecule's shapes, conformers and spins. It sought the path from random guesses with the bonds half made, and by drawing the free molecules together, and followed each saddle down on both sides. Isomers of one complex are taken to interconvert freely.", "structures": "The lowest few forms of each molecule and the lowest path's saddles were relaxed in ωB97X-D3(BJ), in def2-TZVP with def2-SVP on C and H. So were that path's intermediates, and the reactants' complex and the deepest one where the potential binds them by over 34 kJ/mol, in one whole spin. That functional also gave the harmonic vibrations (by finite differences), the dipoles, the Mayer bond orders and the Hirshfeld charges, whose free atoms are spherical, spin-restricted Hartree–Fock ones.", "energies": "Single points on those structures in def2-TZVPD, with no counterpoise correction. ωB97M-V is the main method, and each molecule has the spin that is lowest in it. Open shells are unrestricted, and so is a singlet saddle, pair's complex or molecule with a partly filled d shell, where ωB97X-D3(BJ) finds that lower. Those states were tested for stability only in that functional, from which the others start. The d⁰ molecules of Cr, Ru and Os were tested too, unless a doubt says otherwise, but are taken as open shells only where all four functionals prefer that by 8 kJ/mol or more, since exact exchange favours it. Other singlet molecules are restricted and untested. r²SCAN has no exact exchange, and usually puts barriers too low. Spin–orbit coupling is left out, but for the levels of free O, OH and halogen atoms, which are from separate first-order PBE0 runs in our DFT code.", "thermal_terms": "Ideal gases at 1 bar, of rigid rotors with unscaled harmonic vibrations, each in one conformer. The entropy of modes under about 100 cm⁻¹ is damped by Grimme's formula. All the methods share these terms."}, "known_errors": ["Against measurements on small molecules, ωB97M-V missed three of our five marks. Its reaction enthalpies are off by 7 kJ/mol on average (8%) in 27 cases with no transition metal, which passed, and by 20 (24%) in 14 with one, which missed. Its 16 rates of abstraction are off threefold on average, which passed. Its 12 other rates are off twentyfold, and their changes between like cases by 106%, which missed. The worst are its only two of transition metals: Ti(NMe2)4 with NH3 is ten million times too slow, for no known reason, and Fe(CO)4 with H2, which changes spin, 20,000 times too fast. Its 20 activation energies are off by 7 kJ/mol (42%), which missed. In that order CCSD(T), which lacks that Ti case, is off by 6%, 16%, elevenfold, eightfold and 21%. Four more cases have no calculated rate. Nearly all the rates are of silanes and germanes, and none is of Mo, W, Ru, Rh or Ir, nor of an exchange between centres, a silylation, an addition to an oxo or a transfer of O.", "In 47 random cases with a rate, most of them small, a separate search from other random starts gave one over ten times higher in 1 (2%), by 300,000 times, and over ten times lower in 2.", "DFT refines only the potential's lowest saddle for a stage, unless that fails. "], "molecules": {"NbH3Cp2": {"spin": "singlet", "reacting_bonds": ["Nb–C 2.37 Å, order 0.43; summed over that group's 5 donor atoms, 2.02"], "charges_e": ["Nb +0.41"], "dipole_D": 2.47, "symmetry_number": 2}, "HCl": {"spin": "singlet", "reacting_bonds": ["H–Cl 1.28 Å, order 0.99"], "dipole_D": 1.26, "symmetry_number": 1}, "NbH3CpCl": {"spin": "singlet", "reacting_bonds": ["Nb–Cl 2.30 Å, order 1.00"], "charges_e": ["Nb +0.51"], "dipole_D": 3.95, "symmetry_number": 1}, "CpH": {"spin": "singlet", "reacting_bonds": ["H–C 1.11 Å, order 0.92"], "dipole_D": 0.49, "symmetry_number": 2}}, "reaction_enthalpy_at_298_K_kJ_mol": {"ωB97M-V": 83.2, "PW6B95-D3(BJ)": 88.9, "PBE0-D3(BJ)": 84.2, "r²SCAN-D4": 72.4, "range": "16.5 kJ/mol, 20% of their mean size", "signs": "agree"}, "of_which_zero_point_kJ_mol": 3.6, "reaction_entropy_at_298_K_J_mol_K": 58.0, "ωB97M-V_reaction_free_energy_at_1_bar_kJ_mol": {"100 °C": 61.6, "200 °C": 56.1, "300 °C": 50.8, "400 °C": 45.6}, "paths": [{"whole_spin": "singlet", "tries": 184, "path": "The lowest found, which DFT didn't confirm whole, so it has no rate. A lower one may exist.", "stages": [{"no_saddle_in_DFT": "The potential has one between the reactants' complex and the products' complex. DFT converged one from it, but its descents didn't reach those minima.", "electronic_energy_of_the_potentials_saddle_over_the_free_reactants_kJ_mol": {"ωB97M-V": 170.0, "PW6B95-D3(BJ)": 161.2, "PBE0-D3(BJ)": 164.3, "r²SCAN-D4": 153.7, "range": "16.3 kJ/mol, 10% of their mean size", "signs": "agree"}}], "lowest_complexes_found": [{"what": "the reactants' complex", "enthalpy_over_the_free_reactants_at_298_K_kJ_mol": {"ωB97M-V": -27.1, "PW6B95-D3(BJ)": -29.1, "PBE0-D3(BJ)": -33.4, "r²SCAN-D4": -32.7, "range": "6.3 kJ/mol, 21% of their mean size", "signs": "agree"}, "entropy_at_298_K_J_mol_K": -128.3, "parting": ["Nb–C 2.37 Å, order 0.44; summed over that group's 5 donor atoms, 2.08", "H–Cl 1.32 Å, order 0.86"], "forming": ["Nb–Cl 4.01 Å, order 0.06", "H–C 2.75 Å, order 0.00"], "charge_on_the_first_reactants_atoms_e": 0.07}]}], "run_times": ["search over shapes, conformers and spins, with the learned potential OrbMol-v2, 4 runs (2 to 24 atoms): 10 to 170 s each on 4 vCPUs (AMD EPYC, Intel Xeon).", "ωB97X-D3(BJ) relaxations and vibrations, and single points in four functionals, in PySCF, 2 runs (15 to 24 atoms): 522 to 2,038 s each on 8 vCPUs (AMD EPYC, Intel Xeon).", "ωB97X-D3(BJ) relaxations and vibrations, and single points in four functionals, in PySCF, 2 runs (2 to 11 atoms): 8 to 154 s each on 4 vCPUs (AMD EPYC).", "search for a reaction's path, with the learned potential OrbMol-v2, 2 runs (26 atoms): 1,311 to 1,640 s each on 16 vCPUs (AMD EPYC).", "ωB97X-D3(BJ) saddle search and vibrations, and single points in four functionals, in PySCF (26 atoms): 16,604 s on 8 vCPUs (AMD EPYC).", "ωB97X-D3(BJ) relaxation of a complex, its vibrations, and single points in four functionals, in PySCF (26 atoms): 4,552 s on 8 vCPUs (Intel Xeon)."]}